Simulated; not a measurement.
{"series": "Local modes of O_As–Si_Ga in zinc-blende GaAs, by charge", "what_changes": "the charge", "about": "These values are gathered from the members' own records, and the series may have further members that aren't given here. A pair of members is compared in the methods that have both. The methods disagree on it if two put it in opposite orders, each by more than any stated margin, and it's otherwise too close to tell if one is within that margin. Signs are counted likewise. A percentage is null where the mean size is within the margin. Agreement between methods doesn't show that they're right.", "quantities": [{"quantity": "the harmonic wavenumber of the highest local vibrational mode of the defect's light atoms and their neighbours, in cm⁻¹", "methods_and_checks": ["Plane-wave PAW DFT in VASP, by finite displacements, in cells of 64 to 224 sites. Each method relaxes the defect itself, on one fixed lattice. A mode counts as local only outside the host's phonon bands, so a defect with none may still vibrate faster than one whose mode lies in a gap between them. Another method's value is for the mode that is highest in r²SCAN, though it may not be that method's own highest. It's r²SCAN's value times their ratio, which may be from a smaller cell or fewer k-points. A small v is a vacancy. For modes of heavier atoms, r²SCAN passed a check against 45 measured lines in semiconductors, with none in an oxide. It found no mode for one. Its harmonic values of the rest were 2.0% off on average and 9% at worst, and its changes between defects in one host were 8% off, with the right sign in 269 of the 270 that were over 3%. HSE06 was about 2% off, and PBEsol and RPBE 3 to 4% too low."], "members": [{"member": "0", "note": "In r²SCAN it lies 210% above the host's phonon bands. The light atom with the largest share is O (66%), which is nearest to Si at 1.62 Å and Ga at 1.97 Å.", "r²SCAN": 884.0, "HSE06": 892.0, "PBEsol": 841.0, "RPBE": 833.0}, {"member": "+2", "note": "In r²SCAN it lies 198% above the host's phonon bands. The light atom with the largest share is O (64%), which is nearest to Si at 1.63 Å and Ga at 1.98 Å.", "r²SCAN": 849.0, "HSE06": 866.0, "PBEsol": 826.0, "RPBE": 797.0}], "agreement": {"margin": 10.0, "all methods": {"on_each_member's_sign": {"agree": 2, "disagree": 0}, "on_each_pair's_order": {"agree": 1, "disagree": 0}}, "HSE06 against r²SCAN": {"on_each_member's_sign": {"agree": 2, "disagree": 0}, "on_each_pair's_order": {"agree": 1, "disagree": 0}, "mean_difference": 12.5, "mean_absolute_difference_as_percent_of_the_mean_size": 1.4, "mean_absolute_difference_in_changes_between_members_as_percent_of_their_mean_size": 25.7}, "PBEsol against r²SCAN": {"on_each_member's_sign": {"agree": 2, "disagree": 0}, "on_each_pair's_order": {"agree": 1, "disagree": 0}, "mean_difference": -33.0, "mean_absolute_difference_as_percent_of_the_mean_size": 3.8, "mean_absolute_difference_in_changes_between_members_as_percent_of_their_mean_size": 57.1}, "RPBE against r²SCAN": {"on_each_member's_sign": {"agree": 2, "disagree": 0}, "on_each_pair's_order": {"agree": 1, "disagree": 0}, "mean_difference": -51.5, "mean_absolute_difference_as_percent_of_the_mean_size": 5.9, "mean_absolute_difference_in_changes_between_members_as_percent_of_their_mean_size": 2.9}}}]}